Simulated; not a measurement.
{"material": "P6₃/mmc V₂AlC(0001) on P6₃/mmc InSe(0001)", "family": "metals on semiconductors and insulators", "design": {"substrate": "InSe", "film": "V2AlC", "fit": 1}, "method": "One abrupt interface between two stoichiometric slabs in vacuum, at 0 K, with the film strained to the substrate. Each crystal was relaxed beforehand in r²SCAN+rVV10 in VASP. The learned potential PET-MAD ranked its faces and endings, and with D3 chose the arrangement, and but for a ferromagnet set the film's thinning and inner displacements and each slab's far face, which DFT holds as they are. r²SCAN+rVV10 in our DFT code (PAW, 480 eV, dipole correction) relaxed up to 6 Å on each side of the interface, and the same atoms of each slab alone, for up to three pairs of endings. The values are those of the pair with the highest work of separation less what its two cuts cost in the potential. Band edges are those of the unstrained bulk crystals in HSE06, plus any spin–orbit shift from r²SCAN in VASP, lined up by the atoms' potentials in each slab's middle, and followed to the interface along any field there.", "check_against_measurements": {"summary": "The barriers were compared with published measurements on 249 pairs, whatever face was measured and with a pair's two barriers related by its measured gap, and were 0.45 eV off for electrons and 0.53 for holes (root mean square), with the largest misses on wide gaps. Their differences between two substrates under one metal beat predicting none, though for electrons only narrowly without the gaps of over 5 eV, but those between two metals on one substrate didn't: they were 0.44 eV off against 0.38, though 70% of those measured at 0.2 eV or more had the right sign. The works were compared with those of 62 pairs, mostly from liquid drops on ceramics or glass and then raised by 28% (the median by which the solid metals' calculated surface energies exceed their liquids' measured surface tensions), and were 0.76 J/m² too high on average, most of all on nitrides, SiC and diamond, and their differences were worse than predicting none (1.04 against 0.54 J/m²). The dipole is unchecked. Where two metals' barriers were calculated to differ by 0.65 eV or more, the measured difference was typically a third of that, so a ranking of metals is the calculation's, and may not hold in real contacts. The 25 electron barriers that were calculated at 0.6 eV or less, with 1.5 eV or more for holes, were 0.5 eV too low on average. About a fifth of the library was added after this comparison: most of its magnets, ordered alloys and semimetals, every crystal of over 24 atoms, and those with Pr, Nd or a noble gas. Eleven electron barriers with those metals, seven of them Cr's, were then 0.77 eV off, or 0.43 without Cr on BN, which was 2.2 eV too low. Three more were stopped unfinished.", "properties": {"electron barrier": {"bar": "missed, with an error in a change of substrate of 0.63 eV, against a bar of 0.40 and 1.31 for predicting no change", "least_change_taken_as_resolved": "0.65 eV"}, "hole barrier": {"bar": "missed, with an error in a change of substrate of 0.80 eV, against a bar of 0.40 and 1.71 for predicting no change", "least_change_taken_as_resolved": "0.8 eV"}}, "failed": {"a barrier's change between two metals on one substrate": "an error of 0.44 eV, against a bar of 0.40 and 0.38 for predicting no change", "work of separation": "an error in a change of 1.04 J/m², against a bar of 0.45 and 0.54 for predicting no change"}}, "known_limit": "Against measurements of liquid metals on crystals with a gap, this method's works of separation did worse than predicting no change. They are those of ideal, clean faces, and can be many times the measured ones, above all on diamond, SiC and nitrides.", "warnings": ["Nothing tests whether the two crystals would react, or whether this interface could be grown. Other faces, endings or oxygen contents can give very different values."], "caution": "Some of these results are doubtful; see the notes after them.", "substrate": {"formula": "InSe", "space_group": "P6_3/mmc", "lattice_lengths_A": [4.026, 4.026, 16.911], "face": "(0001)", "cells_in_the_ending": 1, "outer_planes_before_relaxing": "Se, In at 1.3 Å", "hse06_gap_eV": 1.12, "spin_orbit_coupling_included": true, "bare_ionisation_energy_eV": 5.69, "bare_electron_affinity_eV": 4.57}, "film": {"formula": "V2AlC", "space_group": "P6_3/mmc", "lattice_lengths_A": [2.88, 2.88, 13.097], "face": "(0001)", "cells_in_the_ending": 1, "outer_planes_before_relaxing": "V, C at 1.1 Å, V at 2.3 Å", "bare_work_function_eV": 4.83}, "fit": "13 cells of V₂AlC(0001) on 7 of InSe(0001), with [2-750] along [5-4-10], in 98.2 Å² and 188 atoms; the film is strained by +2.6% and +2.6% in the plane and −1.7% along its normal", "values": {"electron_barrier_eV": 0.46, "hole_barrier_eV": 0.66, "work_of_separation_J_per_m2": 2.16, "shortest_distance_across_A": 2.39, "interface_dipole_eV": -0.2}, "standard_errors": {}, "definitions": {"electron_barrier_eV": "The substrate's conduction edge less the Fermi level.", "hole_barrier_eV": "The Fermi level less the substrate's valence edge.", "work_of_separation_J_per_m2": "The energy to part the interface into two relaxed slabs, with the film still strained.", "shortest_distance_across_A": "The shortest distance between an atom of the substrate and one of the film.", "interface_dipole_eV": "How far joining raises the film's levels against the substrate's, from where a common vacuum level puts them."}, "search": ["the learned potential PET-MAD, with D3's dispersion, relaxed 32 placings of 2 pairs of endings, and has a work of separation of 2.68 J/m² for this one", "InSe ends, before relaxing and in one cell of its face, in Se, In at 1.3 Å", "V₂AlC ends, before relaxing and in one cell of its face, in V, C at 1.1 Å, V at 2.3 Å"], "other_endings": [], "bonding": "shortest distance across 2.39 Å (V–Se, the film's atom first); contacts within 1.17 times their covalent radii and 0.7 Å of both atoms' shortest: V–Se 21.4 per nm² at 2.39–2.54 Å, V–In 13.2 per nm² at 2.94–3.13 Å", "structure": {"cell_A": [[-2.013, 10.459, 0.0], [-8.051, -6.973, 0.0], [0.0, 0.0, 48.0]], "symbols": "Se In In Se Se In In Se Se In In Se Se In In Se Se In In Se Se In In Se Se In In Se Se In In Se Se In In Se Se In In Se Se In In Se Se In In Se Se In In Se Se In In Se Se In In Se Se In In Se Se In In Se Se In In Se Se In In Se Se In In Se Se In In Se Al V C V Al V C V Al V C V Al V C V Al V C V Al V C V Al V C V Al V C V Al V C V Al V C V Al V C V Al V C V Al V C V Al V C V Al V C V Al V C V Al V C V Al V C V Al V C V Al V C V Al V C V Al V C V Al V C V Al V C V Al V C V Al V C V", "substrate_atoms": 84, "positions_from_the_learned_potential_A": [[-6.03, -1.16, 6.86], [-4.02, -2.32, 8.13], [-4.03, -2.32, 10.93], [-6.04, -1.16, 12.2], [-4.03, -2.32, 15.33], [-6.04, -1.16, 16.59], [-6.04, -1.16, 19.39], [-4.03, -2.32, 20.65], [-6.04, -1.16, 23.78], [-4.02, -2.31, 25.07], [-4.25, -2.52, 27.9], [-5.54, 0.01, 28.51], [-8.04, 2.33, 6.86], [-6.03, 1.17, 8.13], [-6.04, 1.16, 10.93], [-8.05, 2.32, 12.2], [-6.04, 1.16, 15.33], [-8.05, 2.32, 16.59], [-8.05, 2.32, 19.39], [-6.04, 1.16, 20.65], [-8.05, 2.32, 23.78], [-6.05, 1.29, 25.12], [-6.59, 2.65, 27.77], [-9.62, 3.12, 28.53], [-4.02, 2.33, 6.86], [-2.01, 1.17, 8.13], [-2.01, 1.16, 10.93], [-4.03, 2.32, 12.2], [-2.01, 1.16, 15.33], [-4.03, 2.32, 16.59], [-4.03, 2.32, 19.39], [-2.01, 1.16, 20.65], [-4.03, 2.32, 23.78], [-2.05, 1.04, 25.08], [-2.49, 0.03, 27.84], [-3.85, 2.53, 28.56], [-6.03, 5.82, 6.86], [-4.02, 4.66, 8.13], [-4.03, 4.65, 10.93], [-6.04, 5.81, 12.2], [-4.03, 4.65, 15.33], [-6.04, 5.81, 16.59], [-6.04, 5.81, 19.39], [-4.03, 4.65, 20.65], [-6.04, 5.81, 23.78], [-4.14, 4.72, 25.06], [-2.21, 3.49, 26.46], [-5.17, 5.26, 28.47], [-8.04, -4.64, 6.86], [-8.05, 4.66, 8.13], [-8.05, 4.65, 10.93], [-8.05, -4.65, 12.2], [-8.05, 4.65, 15.33], [-8.05, -4.65, 16.59], [-8.05, -4.65, 19.39], [-8.05, 4.65, 20.65], [-8.05, -4.65, 23.78], [-8.07, 4.66, 25.08], [-5.97, -5.03, 27.88], [-0.74, 2.32, 28.61], [-2.01, 5.82, 6.86], [-8.05, -2.32, 8.13], [-8.05, -2.32, 10.93], [-2.01, 5.81, 12.2], [-8.05, -2.32, 15.33], [-2.01, 5.81, 16.59], [-2.01, 5.81, 19.39], [-8.05, -2.32, 20.65], [-2.01, 5.81, 23.78], [-7.99, -2.3, 25.06], [-7.24, -2.23, 27.91], [-2.04, 5.11, 28.64], [-2.01, -1.16, 6.86], [-2.01, 8.14, 8.13], [-2.01, 8.13, 10.93], [-2.01, -1.16, 12.2], [-2.01, 8.13, 15.33], [-2.01, -1.16, 16.59], [-2.01, -1.16, 19.39], [-2.01, 8.13, 20.65], [-2.01, -1.16, 23.78], [-1.93, 8.07, 25.11], [-8.68, 0.5, 27.7], [-3.44, 7.78, 28.54], [-7.21, -2.26, 41.14], [-8.76, -2.97, 38.96], [-8.61, -1.27, 37.87], [-7.21, -2.26, 36.77], [-8.76, -2.98, 34.64], [-7.22, -2.26, 32.5], [-8.62, -1.25, 31.44], [-8.75, -2.95, 30.36], [-0.86, 2.3, 41.14], [-2.41, 1.59, 38.96], [-2.26, 3.29, 37.87], [-0.87, 2.3, 36.77], [-2.41, 1.58, 34.64], [-0.85, 2.31, 32.5], [-2.26, 3.3, 31.42], [-2.39, 1.61, 30.35], [-5.97, -4.94, 41.14], [-7.52, -5.66, 38.96], [-7.37, -3.96, 37.87], [-5.98, -4.94, 36.77], [-7.52, -5.66, 34.64], [-5.97, -4.95, 32.5], [-7.35, -3.96, 31.43], [-7.48, -5.69, 30.36], [-2.57, -0.11, 41.14], [-4.12, -0.83, 38.96], [-3.96, 0.87, 37.87], [-2.57, -0.11, 36.77], [-4.12, -0.83, 34.64], [-2.56, -0.1, 32.49], [-3.96, 0.86, 31.42], [-4.14, -0.84, 30.35], [-9.69, 3.11, 41.14], [-3.19, 9.36, 38.96], [-1.02, 0.6, 37.87], [-9.69, 3.11, 36.77], [-3.19, 9.36, 34.64], [-9.68, 3.12, 32.52], [-1.0, 0.62, 31.44], [-3.16, 9.38, 30.35], [-6.75, 2.84, 41.14], [-8.3, 2.12, 38.96], [-8.14, 3.82, 37.87], [-6.75, 2.84, 36.77], [-8.3, 2.12, 34.64], [-6.73, 2.81, 32.5], [-8.11, 3.79, 31.44], [-8.29, 2.12, 30.33], [-4.27, -2.52, 41.14], [-5.82, -3.24, 38.96], [-5.67, -1.54, 37.87], [-4.27, -2.53, 36.77], [-5.82, -3.24, 34.64], [-4.27, -2.54, 32.49], [-5.68, -1.56, 31.41], [-5.83, -3.26, 30.33], [-3.34, 7.67, 41.14], [-4.89, 6.95, 38.96], [-2.72, -1.81, 37.87], [-3.34, 7.66, 36.77], [-4.89, 6.95, 34.64], [-3.36, 7.69, 32.51], [-2.73, -1.8, 31.42], [-4.91, 6.96, 30.33], [-8.45, 0.43, 41.14], [-1.95, 6.68, 38.96], [-1.79, 8.38, 37.87], [-8.45, 0.42, 36.77], [-1.95, 6.68, 34.64], [-8.46, 0.43, 32.51], [-1.79, 8.42, 31.44], [-1.99, 6.73, 30.38], [-5.51, 0.16, 41.14], [-7.06, -0.56, 38.96], [-6.9, 1.14, 37.87], [-5.51, 0.16, 36.77], [-7.06, -0.56, 34.64], [-5.51, 0.14, 32.51], [-6.92, 1.11, 31.43], [-7.06, -0.57, 30.35], [-5.04, 5.25, 41.14], [-6.59, 4.54, 38.96], [-6.44, 6.24, 37.87], [-5.05, 5.25, 36.77], [-6.59, 4.53, 34.64], [-5.05, 5.24, 32.5], [-6.45, 6.23, 31.41], [-6.58, 4.54, 30.35], [-2.1, 4.99, 41.14], [-3.65, 4.27, 38.96], [-3.5, 5.97, 37.87], [-2.1, 4.98, 36.77], [-3.65, 4.26, 34.64], [-2.12, 4.99, 32.5], [-3.52, 5.99, 31.43], [-3.68, 4.29, 30.28], [-3.8, 2.57, 41.14], [-5.36, 1.85, 38.96], [-5.2, 3.55, 37.87], [-3.81, 2.57, 36.77], [-5.36, 1.85, 34.64], [-3.81, 2.58, 32.49], [-5.21, 3.53, 31.41], [-5.37, 1.77, 30.33]], "relaxed_positions_A": [[-6.03, -1.16, 6.86], [-4.02, -2.32, 8.13], [-4.03, -2.32, 10.93], [-6.04, -1.16, 12.2], [-4.03, -2.32, 15.33], [-6.04, -1.16, 16.59], [-6.04, -1.16, 19.39], [-4.03, -2.32, 20.65], [-6.04, -1.16, 23.78], [-4.02, -2.32, 25.08], [-4.22, -2.51, 27.93], [-5.53, 0.03, 28.53], [-8.04, 2.33, 6.86], [-6.03, 1.17, 8.13], [-6.04, 1.16, 10.93], [-8.05, 2.32, 12.2], [-6.04, 1.16, 15.33], [-8.05, 2.32, 16.59], [-8.05, 2.32, 19.39], [-6.04, 1.16, 20.65], [-8.05, 2.32, 23.78], [-6.05, 1.26, 25.12], [-6.56, 2.69, 27.76], [-9.56, 3.11, 28.55], [-4.02, 2.33, 6.86], [-2.01, 1.17, 8.13], [-2.01, 1.16, 10.93], [-4.03, 2.32, 12.2], [-2.01, 1.16, 15.33], [-4.03, 2.32, 16.59], [-4.03, 2.32, 19.39], [-2.01, 1.16, 20.65], [-4.03, 2.32, 23.78], [-2.04, 1.06, 25.07], [-2.46, 0.01, 27.85], [-3.83, 2.52, 28.55], [-6.03, 5.82, 6.86], [-4.02, 4.66, 8.13], [-4.03, 4.65, 10.93], [-6.04, 5.81, 12.2], [-4.03, 4.65, 15.33], [-6.04, 5.81, 16.59], [-6.04, 5.81, 19.39], [-4.03, 4.65, 20.65], [-6.04, 5.81, 23.78], [-4.18, 4.74, 25.09], [-2.24, 3.51, 26.46], [-5.16, 5.27, 28.51], [-8.04, -4.64, 6.86], [-8.05, 4.66, 8.13], [-8.05, 4.65, 10.93], [-8.05, -4.65, 12.2], [-8.05, 4.65, 15.33], [-8.05, -4.65, 16.59], [-8.05, -4.65, 19.39], [-8.05, 4.65, 20.65], [-8.05, -4.65, 23.78], [-8.07, 4.66, 25.09], [-5.98, -5.01, 27.89], [-0.74, 2.3, 28.59], [-2.01, 5.82, 6.86], [-8.05, -2.32, 8.13], [-8.05, -2.32, 10.93], [-2.01, 5.81, 12.2], [-8.05, -2.32, 15.33], [-2.01, 5.81, 16.59], [-2.01, 5.81, 19.39], [-8.05, -2.32, 20.65], [-2.01, 5.81, 23.78], [-8.0, -2.3, 25.06], [-7.24, -2.23, 27.92], [-2.02, 5.12, 28.63], [-2.01, -1.16, 6.86], [-2.01, 8.14, 8.13], [-2.01, 8.13, 10.93], [-2.01, -1.16, 12.2], [-2.01, 8.13, 15.33], [-2.01, -1.16, 16.59], [-2.01, -1.16, 19.39], [-2.01, 8.13, 20.65], [-2.01, -1.16, 23.78], [-1.93, 8.07, 25.12], [-8.63, 0.49, 27.71], [-3.41, 7.79, 28.56], [-7.2, -2.25, 41.15], [-8.75, -2.96, 38.97], [-8.6, -1.26, 37.88], [-7.2, -2.25, 36.78], [-8.75, -2.97, 34.65], [-7.21, -2.25, 32.5], [-8.6, -1.25, 31.44], [-8.76, -2.97, 30.36], [-0.85, 2.31, 41.15], [-2.4, 1.59, 38.97], [-2.25, 3.29, 37.88], [-0.85, 2.31, 36.78], [-2.4, 1.59, 34.65], [-0.84, 2.32, 32.53], [-2.25, 3.29, 31.43], [-2.39, 1.62, 30.35], [-5.96, -4.93, 41.15], [-7.51, -5.65, 38.97], [-7.36, -3.95, 37.88], [-5.96, -4.93, 36.78], [-7.51, -5.65, 34.65], [-5.97, -4.94, 32.52], [-7.33, -3.95, 31.44], [-7.48, -5.67, 30.38], [-2.55, -0.1, 41.15], [-4.11, -0.82, 38.97], [-3.95, 0.88, 37.88], [-2.56, -0.1, 36.78], [-4.11, -0.82, 34.65], [-2.55, -0.09, 32.49], [-3.95, 0.86, 31.42], [-4.13, -0.84, 30.36], [-9.68, 3.12, 41.15], [-3.18, 9.37, 38.97], [-1.01, 0.61, 37.88], [-9.68, 3.11, 36.78], [-3.18, 9.37, 34.65], [-9.67, 3.12, 32.53], [-0.99, 0.63, 31.45], [-3.14, 9.39, 30.36], [-6.74, 2.85, 41.15], [-8.29, 2.13, 38.97], [-8.13, 3.83, 37.88], [-6.74, 2.85, 36.78], [-8.29, 2.13, 34.65], [-6.72, 2.82, 32.5], [-8.1, 3.8, 31.45], [-8.28, 2.12, 30.36], [-4.26, -2.51, 41.15], [-5.81, -3.23, 38.97], [-5.65, -1.53, 37.88], [-4.26, -2.52, 36.78], [-5.81, -3.23, 34.65], [-4.27, -2.53, 32.5], [-5.67, -1.55, 31.42], [-5.8, -3.24, 30.34], [-3.33, 7.68, 41.15], [-4.88, 6.96, 38.97], [-2.71, -1.8, 37.88], [-3.33, 7.67, 36.78], [-4.88, 6.96, 34.65], [-3.34, 7.69, 32.52], [-2.72, -1.79, 31.44], [-4.88, 6.96, 30.34], [-8.44, 0.44, 41.15], [-1.94, 6.69, 38.97], [-1.78, 8.39, 37.88], [-8.44, 0.43, 36.78], [-1.94, 6.69, 34.65], [-8.45, 0.44, 32.52], [-1.77, 8.42, 31.46], [-1.97, 6.74, 30.38], [-5.5, 0.17, 41.15], [-7.05, -0.55, 38.97], [-6.89, 1.15, 37.88], [-5.5, 0.16, 36.78], [-7.05, -0.55, 34.65], [-5.5, 0.14, 32.52], [-6.9, 1.12, 31.44], [-7.05, -0.55, 30.36], [-5.03, 5.26, 41.15], [-6.58, 4.54, 38.97], [-6.43, 6.24, 37.88], [-5.04, 5.26, 36.78], [-6.58, 4.54, 34.65], [-5.03, 5.26, 32.49], [-6.45, 6.24, 31.43], [-6.57, 4.55, 30.38], [-2.09, 5.0, 41.15], [-3.64, 4.28, 38.97], [-3.49, 5.98, 37.88], [-2.09, 4.99, 36.78], [-3.64, 4.27, 34.65], [-2.11, 4.99, 32.49], [-3.49, 6.0, 31.43], [-3.66, 4.29, 30.28], [-3.79, 2.58, 41.15], [-5.34, 1.86, 38.97], [-5.19, 3.56, 37.88], [-3.8, 2.58, 36.78], [-5.34, 1.86, 34.65], [-3.8, 2.58, 32.49], [-5.21, 3.55, 31.42], [-5.34, 1.79, 30.34]], "largest_force_eV_per_A": 0.02}, "notes_on_the_results": {"warnings": ["The interface has rearranged, moving an atom of In in InSe by 2.5 Å. The work includes that, and another search could end elsewhere."]}, "run_times": ["structure search with the learned potential PET-MAD and D3 (188 atoms): 332 s on 16 vCPUs (AMD EPYC).", "r²SCAN+rVV10 potentials and edges of a bulk crystal in our DFT code (8 atoms): 8 s on 16 vCPUs (Intel Xeon).", "HSE06 band edges of a bulk crystal in our DFT code (8 atoms): 14 s on 16 vCPUs (Intel Xeon).", "r²SCAN+rVV10 relaxation of a slab in our DFT code, 3 runs (84 to 188 atoms): 26 to 552 s each on 16 vCPUs (AMD EPYC, Intel Xeon).", "r²SCAN+rVV10 single point of a slab in our DFT code (188 atoms): 293 s on 60 vCPUs (AMD EPYC).", "r²SCAN+rVV10 single point of a slab in our DFT code, 2 runs (84 to 104 atoms): 48 to 197 s each on 16 vCPUs (Intel Xeon)."]}